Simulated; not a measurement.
{"property": "energy of a planar fault", "host": "BAs", "host_structure": "zinc-blende", "fault": "antiphase boundary on (1 1 0)", "condition": "2×10²⁰ free electrons per cm³", "series": ["The antiphase boundary on (1 1 0) in zinc-blende BAs, by free carriers"], "definition": "The energy is the excess over the perfect crystal, for each unit of the fault's area. The two elements change places across the boundary, so that as built like atoms bond, as many of each. As it relaxed, its two sides moved 0.3 Å sideways from the ideal structure's. The carriers have a uniform background of opposite charge in place of dopants, in the neutral crystal's lattice. The smearing weakens their binding, and a deep level can draw only on the carriers of this short cell.", "method": "r²SCAN, with plane waves and PAW, in a periodic cell of 72 atoms with no vacuum, and two boundaries in its 61 Å. Its structure was searched for in the unstrained neutral crystal. The learned potential PET-MAD relaxed 4 shaken starts, and 4 in cells doubled in the plane. r²SCAN relaxed the ideal structure, the potential's lowest and a shake of the best, with the atoms and the cell's third vector free. No atom was added or removed. The best was then shaken and relaxed again with the free carriers, so a quite different form that this favours would be missed. The plane waves faded out smoothly about a cutoff of 390 eV, with Gaussian smearing of 0.1 eV, and energies are taken to zero width. It was relaxed on 15×11×1 k-points, and its energy is on 30×21×2. The DFT code's search for lower electronic states ran on each final structure, and included magnetic ones. HSE06, PBEsol and LDA repeated it as single points on r²SCAN's structures, at 300, 300 and 300 eV. The structures were scaled by 0.997 for PBEsol and 0.989 for LDA, which brings the pure host to that functional's own volume. HSE06 took the coarser mesh, and its energies add r²SCAN's change from that to the finer one. There is no spin–orbit coupling, and no vibration or temperature. Neighbours are listed out to 2.53 Å, or to 1.22 times the nearest one's distance if that is more.", "known_errors": "Boundaries of this sort haven't been checked against measurements. Cells half as long again moved 14 faults' energies by 1.2 mJ/m² (0.5%) on average, and at most by 9 (2.5%). A search with about three times the starts changed none of 19 boundaries drawn at random. The effect of strain or of carriers hasn't been checked against measurements.", "fault_energy_mJ_per_m2": {"r2SCAN": 289, "HSE06": 306, "PBEsol": 260, "LDA": 276}, "agreement": "The methods agree on the sign. They span 46, or 16% of their mean size.", "at_the_fault_r2SCAN": {"energy_for_each_cell_of_the_plane_meV": 291.6, "area_of_that_cell_ang2": 16.19, "on_the_coarser_mesh_mJ_per_m2": 290, "expansion_along_the_normal_ang": -0.001, "nearest_inequivalent_atoms": [{"element": "As", "height_ang": -4.24, "neighbours_ang": "2 B at 2.067, 2 B at 2.072", "bader_charge_e": -0.21}, {"element": "B", "height_ang": -4.21, "neighbours_ang": "2 As at 2.072, 2 As at 2.079", "bader_charge_e": 0.21}, {"element": "B", "height_ang": -2.56, "neighbours_ang": "1 As at 2.052, 1 As at 2.065, 2 As at 2.072", "bader_charge_e": 0.21}, {"element": "As", "height_ang": -2.51, "neighbours_ang": "2 B at 2.072, 1 B at 2.080, 1 B at 2.112", "bader_charge_e": -0.22}, {"element": "As", "height_ang": -0.93, "neighbours_ang": "1 B at 2.052, 2 B at 2.069, 1 As at 2.423", "bader_charge_e": -0.24}, {"element": "B", "height_ang": -0.74, "neighbours_ang": "1 B at 1.732, 2 As at 2.069, 1 As at 2.112", "bader_charge_e": 0.24}]}, "perfect_crystal_r2SCAN": {"space_group": "F-43m (216)", "unstrained_cell_to_which_the_indices_refer": {"a_ang": 4.785, "b_ang": 4.785, "c_ang": 4.785, "alpha": 90.0, "beta": 90.0, "gamma": 90.0}, "bulk_modulus_at_fixed_shape_and_sites_GPa": 141, "unstrained_gap_eV": 1.38, "atoms": [{"element": "B", "neighbours_ang": "4 As at 2.072", "bader_charge_e": 0.21}, {"element": "As", "neighbours_ang": "4 B at 2.072", "bader_charge_e": -0.21}]}, "structure_r2SCAN": {"space_group": "Pnnm (58)", "cell_ang": [[3.383, 0.0, 0.0], [0.0, 4.785, 0.0], [0.0, 0.0, 60.896]], "atoms_ang": ["B 1.690 2.265 0.849", "As -0.001 3.461 0.848", "B -0.001 -0.128 2.540", "As 1.690 1.069 2.541", "B 1.690 2.265 4.233", "As -0.001 3.462 4.232", "B -0.001 -0.127 5.922", "As 1.690 1.069 5.926", "B 1.690 2.266 7.619", "As -0.001 3.462 7.613", "B -0.001 -0.125 9.301", "As 1.690 1.071 9.314", "B 1.690 2.267 11.012", "As -0.001 3.463 10.988", "B -0.001 -0.118 12.666", "As 1.690 1.078 12.719", "B 1.690 2.240 14.483", "As -0.001 3.417 14.294", "As -0.001 0.177 16.159", "B 1.690 1.354 15.971", "As 1.690 2.516 17.735", "B -0.001 3.712 17.787", "As -0.001 0.131 19.465", "B 1.690 1.327 19.442", "As 1.690 2.523 21.139", "B -0.001 3.719 21.152", "As -0.001 0.132 22.840", "B 1.690 1.328 22.834", "As 1.690 2.525 24.527", "B -0.001 3.721 24.531", "As -0.001 0.132 26.221", "B 1.690 1.329 26.220", "As 1.690 2.525 27.912", "B -0.001 3.721 27.913", "As -0.001 0.132 29.605", "B 1.690 1.329 29.604", "As 1.690 2.525 31.296", "B -0.001 3.721 31.297", "As -0.001 0.132 32.989", "B 1.690 1.329 32.988", "As 1.690 2.525 34.680", "B -0.001 3.721 34.681", "As -0.001 0.132 36.374", "B 1.690 1.329 36.370", "As 1.690 2.524 38.061", "B -0.001 3.720 38.067", "As -0.001 0.131 39.762", "B 1.690 1.327 39.749", "As 1.690 2.523 41.436", "B -0.001 3.719 41.460", "As -0.001 0.123 43.167", "B 1.690 1.320 43.114", "As 1.690 2.570 44.742", "B -0.001 3.746 44.931", "B -0.001 -0.152 46.419", "As 1.690 1.024 46.608", "B 1.690 2.274 48.235", "As -0.001 3.470 48.183", "B -0.001 -0.125 49.890", "As 1.690 1.071 49.913", "B 1.690 2.267 51.600", "As -0.001 3.463 51.587", "B -0.001 -0.126 53.282", "As 1.690 1.070 53.288", "B 1.690 2.265 54.979", "As -0.001 3.462 54.975", "B -0.001 -0.127 56.668", "As 1.690 1.069 56.670", "B 1.690 2.265 58.361", "As -0.001 3.461 58.360", "B -0.001 -0.128 60.052", "As 1.690 1.069 60.053"]}, "notes_on_the_results": {"doubts": ["In HSE06 the DFT code warned of excitonic_instability. That is a numerical caution on a cell with little or no gap, and not a finding."]}, "run_times": ["r²SCAN relaxation of the perfect crystal, in the DFT code (2 atoms): 7 s on 8 vCPUs (AMD EPYC).", "a search of a boundary's structures on the learned potential PET-MAD (72 atoms): 63 s on 16 vCPUs (AMD EPYC).", "r²SCAN relaxation of a fault, with single points of it and of the perfect crystal, in the DFT code (72 atoms): 1,668 s on 16 vCPUs (AMD EPYC 9755).", "r²SCAN relaxation of a fault under its strain or carriers, with single points of it and of the perfect crystal, in the DFT code, in which at least one calculation stopped for want of memory (72 atoms): 4,408 s on 16 vCPUs (Intel Xeon).", "HSE06 single points on r²SCAN's structures, in the DFT code (72 atoms): 1,059 s on 32 vCPUs (Intel Xeon).", "PBEsol search for the perfect crystal's volume, in the DFT code (2 atoms): 7 s on 8 vCPUs (AMD EPYC).", "PBEsol single points on r²SCAN's structures, in the DFT code (72 atoms): 73 s on 32 vCPUs (AMD EPYC).", "PBEsol single points on r²SCAN's structures, in the DFT code (72 atoms): 420 s on 16 vCPUs (Intel Xeon).", "LDA search for the perfect crystal's volume, in the DFT code (2 atoms): 5 s on 8 vCPUs (Intel Xeon).", "LDA single points on r²SCAN's structures, in the DFT code (72 atoms): 71 s on 32 vCPUs (AMD EPYC).", "LDA single points on r²SCAN's structures, in the DFT code (72 atoms): 205 s on 16 vCPUs (AMD EPYC)."]}